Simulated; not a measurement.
{"subject": "Diffusion of B along the Σ3 (110) twist boundary of W (bcc)", "series": ["Solutes and the host's own atoms diffusing along the Σ3 (110) twist boundary of W (bcc), in which the moving element changes", "Diffusion of B along grain boundaries of W (bcc), in which the boundary changes", "Diffusion of B along the Σ3 (110) twist boundary of metals, in which the host changes"], "method": "Plane-wave PAW r²SCAN, at a cutoff of 330 eV, with no spin–orbit coupling, zero-point energy, tunnelling or entropy. The periodic cell has 156 sites and one defect, 9.5 Å from its images. Its size is fixed, as are the atoms at its second boundary, 15.9 Å away on one side and 13.4 Å on the other side. The perfect crystal's cell has 128 sites, and meshes that are about as dense. A learned potential proposed the defect's forms and the hops between them, some of several atoms at once, within about 4.5 Å of the boundary. An optimiser of ours then relaxed on r²SCAN's forces the forms that might be lowest, and the forms and saddles of the lowest routes, aiming at 0.03 eV/Å, on 4 k-points and with a Gaussian smearing of 0.25 eV. Those runs had no spin. Hops in which atoms pass from site to site in a ring round the cell were left out. Each relaxed hop was traced from end to end, in steps that move no atom by more than about 1 Å, so a short one may have no points but its ends and its top. No frequencies were calculated. Each energy is a single point on 25 k-points, with a search for lower electronic states, extrapolated from a smearing of 0.15 eV. There the program solves a few k-points and interpolates to the rest, and the search's trials take a coarser mesh. The other methods are such single points on r²SCAN's deciding structures, on 25 k-points, scaled to their own volume of W: PBEsol (330 eV, lengths × 0.9952) and RPBE (330 eV, lengths × 1.0091). Lengths, charges and moments are r²SCAN's. A route is a chain of hops that carries B on without end, at least partly along the named direction, and its migration barrier is its highest point over that defect's lowest form. Each activation energy counts from the lowest state in its own cell, so where the boundary binds the mover it can have a higher one than the crystal and still carry more. An activation energy adds the cost of forming that defect from the lowest state of B in the same cell, with the host's atoms taken from or given to the perfect crystal. B was made to travel only as an interstitial.", "known_errors": "In random cases without a gap, a second search, twice as hard and on another potential, changed the easiest direction's value by 0.03 eV on average (2% of the mean value), and by over 0.1 eV in 4 of 32, and the other direction's by 0.02 eV on average (1% of the mean value), and by over 0.1 eV in 3 of 32. In tests, mostly of metals' grain boundaries, a new search in a cell of about twice the area changed the easiest direction's value by 0.15 eV on average (8% of the mean value), and by over 0.1 eV in 7 of 12, and the other direction's by 0.13 eV on average (6% of the mean value), and by over 0.1 eV in 3 of 11. One ordered boundary or interface at 0 K isn't a real one, which is more disordered and has many routes.", "lab_check": "This sort missed its lab check, of activation energies in metals. Differences between guests in one metal were off by 0.41 eV, or 148% of their measured size. Differences between metals' self-diffusion were off by 0.50 eV, or 54% of their measured size. Most guests' measurements are of the triple product, which includes segregation, and were compared with the route's top over the guest in the perfect crystal. The median of three of our higher-energy boundaries stood for a polycrystal. Each was taken in its easiest direction, though a real polycrystal needs the harder ones too.", "clean_boundary": {"method": "r²SCAN", "crystal": "bcc", "sigma": 3, "disorientation_deg": 60.0, "energy_J_m2": 0.885, "excess_volume_A": 0.08, "work_of_separation_J_m2": 6.17, "roomiest_hole_radius_A": 1.96, "roomiest_hole_radius_in_the_bulk_A": 1.77, "repeat_in_coincidence_cells": 1, "found_by": "A search of 3,055 trials on interatomic potentials, ranked by the learned PET-MAD, varied the grains' slide, the boundary's number of atoms and its repeat, at the crystal's composition. r²SCAN relaxed the lowest candidates, and this is the lowest of those that ended soundly, or the simplest that ties with it."}, "doubts": ["Some of these results are doubtful; see the notes after them."], "in_the_perfect_crystal": [{"defect": "B on a site", "searched": {"PET-MAD": {"starts": 5, "forms": 1}, "r²SCAN": {"forms": 1}}, "forms": [{"form": "A", "B": {"neighbours_A": {"W": [2.35, 2.35, 2.35, 2.35, 2.43]}, "next_atom_beyond_those_A": 3.24, "Voronoi_volume_A3": 14.9, "from_the_nearest_W_site_A": 0.78, "Bader_charge_e": -0.78}, "over_the_lowest_form_eV": {"r²SCAN": 0.0}}], "lowest_form_over_the_lowest_state_of_B_here_eV": {"r²SCAN": 0.6, "PBEsol": 0.4, "RPBE": 0.55}}, {"defect": "B as an interstitial", "searched": {"PET-MAD": {"starts": 18, "forms": 1, "paths": 9}, "r²SCAN": {"forms": 1, "paths": 1}}, "forms": [{"form": "A", "B": {"neighbours_A": {"W": [1.97, 1.97, 2.21, 2.21, 2.21, 2.21]}, "next_atom_beyond_those_A": 3.55, "Voronoi_volume_A3": 9.6, "Bader_charge_e": -1.28}, "over_the_lowest_form_eV": {"r²SCAN": 0.0}}], "lowest_form_over_the_lowest_state_of_B_here_eV": {"r²SCAN": 0.0, "PBEsol": 0.0, "RPBE": 0.0}, "main_hops": [{"hop": 1, "between_forms": ["A", "A"], "atoms_that_move_A": [["B", 1.58]], "B_at_the_top": {"neighbours_A": {"W": [2.03, 2.03, 2.03, 2.03]}, "next_atom_beyond_those_A": 2.79, "Voronoi_volume_A3": 10.5, "Bader_charge_e": -0.98}, "top_over_its_two_ends_eV": {"r²SCAN": [1.7, 1.7]}, "top_over_the_lowest_form_eV": {"r²SCAN": 1.7}}], "lowest_route_in_any_direction": {"hops_in_a_repeat": 2, "repeat_A": 3.17, "highest_hop": 1, "migration_barrier_eV": {"r²SCAN": 1.7, "PBEsol": 1.6, "RPBE": 1.57}}}], "at_the_boundary": [{"defect": "B on a site", "searched": {"PET-MAD": {"starts": 28, "forms": 13}, "r²SCAN": {"forms": 4}}, "forms": [{"form": "A", "B": {"height_A": 1.58, "neighbours_A": {"W": [2.33, 2.37, 2.38, 2.41, 2.48]}, "next_atom_beyond_those_A": 2.89, "Voronoi_volume_A3": 14.7, "from_the_nearest_W_site_A": 0.69, "Bader_charge_e": -0.84}, "over_the_lowest_form_eV": {"r²SCAN": 0.0}}], "lowest_form_over_the_lowest_state_of_B_here_eV": {"r²SCAN": 1.51, "PBEsol": 1.36, "RPBE": 1.43}}, {"defect": "B as an interstitial", "searched": {"PET-MAD": {"starts": 160, "forms": 42, "paths": 715}, "r²SCAN": {"forms": 8, "paths": 10, "further_tops_looked_at": 1}}, "forms": [{"form": "A", "B": {"height_A": 0.08, "neighbours_A": {"W": [2.08, 2.08, 2.08, 2.08, 2.25, 2.25]}, "next_atom_beyond_those_A": 3.27, "Voronoi_volume_A3": 9.8, "Bader_charge_e": -1.29}, "over_the_lowest_form_eV": {"r²SCAN": 0.0}}, {"form": "B", "B": {"height_A": 1.06, "neighbours_A": {"W": [2.01, 2.01, 2.19, 2.19, 2.22, 2.23]}, "next_atom_beyond_those_A": 3.55, "Voronoi_volume_A3": 9.9, "Bader_charge_e": -1.3}, "over_the_lowest_form_eV": {"r²SCAN": 0.61}}, {"form": "C", "B": {"height_A": 1.22, "neighbours_A": {"W": [2.01, 2.01, 2.19, 2.2, 2.22, 2.24]}, "next_atom_beyond_those_A": 3.55, "Voronoi_volume_A3": 9.8, "Bader_charge_e": -1.3}, "over_the_lowest_form_eV": {"r²SCAN": 0.62}}, {"form": "D", "B": {"height_A": 0.04, "neighbours_A": {"W": [2.0, 2.01, 2.18, 2.24, 2.28, 2.39]}, "next_atom_beyond_those_A": 2.77, "Voronoi_volume_A3": 10.2, "Bader_charge_e": -1.18}, "over_the_lowest_form_eV": {"r²SCAN": 0.62}}, {"form": "E", "B": {"height_A": 0.04, "neighbours_A": {"W": [2.0, 2.01, 2.18, 2.24, 2.28, 2.4]}, "next_atom_beyond_those_A": 2.75, "Voronoi_volume_A3": 10.2, "Bader_charge_e": -1.18}, "over_the_lowest_form_eV": {"r²SCAN": 0.62}}, {"form": "F", "B": {"height_A": 0.12, "neighbours_A": {"W": [2.0, 2.01, 2.18, 2.25, 2.26, 2.38]}, "next_atom_beyond_those_A": 2.81, "Voronoi_volume_A3": 10.2, "Bader_charge_e": -1.19}, "over_the_lowest_form_eV": {"r²SCAN": 0.62}}], "lowest_form_over_the_lowest_state_of_B_here_eV": {"r²SCAN": 0.0, "PBEsol": 0.0, "RPBE": 0.0}, "main_hops": [{"hop": 1, "between_forms": ["D", "C"], "atoms_that_move_A": [["B", 1.71]], "B_at_the_top": {"height_A": 0.57, "neighbours_A": {"W": [2.05, 2.06, 2.08, 2.11]}, "next_atom_beyond_those_A": 2.44, "Voronoi_volume_A3": 10.5, "Bader_charge_e": -1.04}, "top_over_its_two_ends_eV": {"r²SCAN": [1.41, 1.41]}, "top_over_the_lowest_form_eV": {"r²SCAN": 2.03}}, {"hop": 2, "between_forms": ["E", "C"], "atoms_that_move_A": [["B", 1.72]], "B_at_the_top": {"height_A": 0.57, "neighbours_A": {"W": [2.05, 2.06, 2.08, 2.12]}, "next_atom_beyond_those_A": 2.44, "Voronoi_volume_A3": 10.5, "Bader_charge_e": -1.04}, "top_over_its_two_ends_eV": {"r²SCAN": [1.41, 1.42]}, "top_over_the_lowest_form_eV": {"r²SCAN": 2.04}}, {"hop": 3, "between_forms": ["B", "F"], "atoms_that_move_A": [["B", 1.69]], "B_at_the_top": {"height_A": 0.41, "neighbours_A": {"W": [2.05, 2.06, 2.08, 2.11]}, "next_atom_beyond_those_A": 2.44, "Voronoi_volume_A3": 10.5, "Bader_charge_e": -1.04}, "top_over_its_two_ends_eV": {"r²SCAN": [1.43, 1.42]}, "top_over_the_lowest_form_eV": {"r²SCAN": 2.04}}, {"hop": 4, "between_forms": ["A", "B"], "atoms_that_move_A": [["B", 2.29]], "B_at_the_top": {"height_A": 0.41, "neighbours_A": {"W": [2.05, 2.06, 2.08, 2.12]}, "next_atom_beyond_those_A": 2.45, "Voronoi_volume_A3": 10.5, "Bader_charge_e": -1.04}, "top_over_its_two_ends_eV": {"r²SCAN": [2.04, 1.43]}, "top_over_the_lowest_form_eV": {"r²SCAN": 2.04}}, {"hop": 5, "between_forms": ["D", "E"], "atoms_that_move_A": [["B", 2.03]], "B_at_the_top": {"height_A": 0.12, "neighbours_A": {"W": [2.05, 2.05, 2.05, 2.05]}, "next_atom_beyond_those_A": 2.79, "Voronoi_volume_A3": 10.9, "Bader_charge_e": -0.98}, "top_over_its_two_ends_eV": {"r²SCAN": [1.95, 1.95]}, "top_over_the_lowest_form_eV": {"r²SCAN": 2.57}}], "lowest_route_along_[1-12]": {"hops_in_a_repeat": 7, "repeat_A": {"[1-12]": 7.76, "[1-1-1]": 0.0}, "highest_hop": 4, "migration_barrier_eV": {"r²SCAN": 2.04, "PBEsol": 1.95, "RPBE": 1.9}}, "lowest_route_along_[1-1-1]": {"hops_in_a_repeat": 3, "repeat_A": {"[1-12]": 0.0, "[1-1-1]": 2.74}, "highest_hop": 5, "migration_barrier_eV": {"r²SCAN": 2.57, "PBEsol": 2.5, "RPBE": 2.4}}}], "result": {"in the perfect crystal": {"carried_in_r²SCAN_by": "B as an interstitial", "activation_energy_eV": {"r²SCAN": 1.7, "PBEsol": 1.6, "RPBE": 1.57}}, "along [1-12]": {"carried_in_r²SCAN_by": "B as an interstitial", "activation_energy_eV": {"r²SCAN": 2.04, "PBEsol": 1.95, "RPBE": 1.9}}, "along [1-1-1]": {"carried_in_r²SCAN_by": "B as an interstitial", "activation_energy_eV": {"r²SCAN": 2.57, "PBEsol": 2.5, "RPBE": 2.4}}, "segregation_energy_eV_negative_if_bound": {"r²SCAN": -1.65, "PBEsol": -1.58, "RPBE": -1.5}, "easiest_top_over_the_lowest_state_in_the_perfect_crystal_eV": {"r²SCAN": 0.39, "PBEsol": 0.38, "RPBE": 0.4}, "easiest_direction_less_the_perfect_crystal_eV": {"r²SCAN": 0.35, "PBEsol": 0.35, "RPBE": 0.33}, "agreement": "The methods agree on the sign. In r²SCAN, PBEsol and RPBE the activation energy is higher along the boundary. They span 0.02 eV, or 6% of the largest.", "with_the_segregation_energy_counted": {"about": "That difference plus the segregation energy is the change in the activation energy of the flux of B, while it's dilute and in equilibrium with the perfect crystal. A strongly bound one soon fills its sites, and then gains less.", "easiest_direction_less_the_perfect_crystal_eV": {"r²SCAN": -1.3, "PBEsol": -1.23, "RPBE": -1.17}, "agreement": "The methods agree on the sign. In r²SCAN, PBEsol and RPBE that flux has a lower activation energy along the boundary. They span 0.13 eV, or 10% of the largest."}, "log10_rates": {"about": "The common logarithm of (kT/h) exp(−E/kT), per second, with that activation energy as E. The prefactor is assumed, and entropies and correlation are left out, so it may be off by a few powers of ten.", "at_100_C": {"easiest direction": {"r²SCAN": -14.7, "PBEsol": -13.4, "RPBE": -12.8, "spread": 1.9}, "perfect crystal": {"r²SCAN": -10.1, "PBEsol": -8.7, "RPBE": -8.3, "spread": 1.8}}, "at_400_C": {"easiest direction": {"r²SCAN": -2.1, "PBEsol": -1.5, "RPBE": -1.1, "spread": 1.0}, "perfect crystal": {"r²SCAN": 0.4, "PBEsol": 1.2, "RPBE": 1.4, "spread": 1.0}}}}, "structures": {"of": "B as an interstitial, at the boundary, relaxed in r²SCAN", "cell_A": [[7.7624, 5.4888, 0.0], [-7.7624, 5.4888, 0.0], [3.8812, 0.0, 29.2921]], "boundary_at_z_A": 14.65, "symbols": "W W W W W W W W W W W W W W W W W W W W W W W W W W W W W W W W W W W W W W W W W W W W W W W W W W W W W W W W W W W W W W W W W W W W W W W W W W W W W W W W W W W W W W W W W W W W W W W W W W W W W W W W W W W W W W W W W W W W W W W W W W W W W W W W W W W W W W W W W W W W W W W W W W W W W W W W W W W W B", "lowest_form_A": [[10.36, 1.82, 26.9], [5.17, 0.93, 26.9], [7.76, 0.0, 26.98], [3.88, 0.0, 29.22], [6.48, 0.93, 29.29], [9.05, 1.82, 29.29], [10.36, 4.56, 26.9], [5.17, 3.67, 26.9], [7.76, 2.74, 26.98], [3.88, 2.74, 29.22], [6.48, 3.67, 29.29], [9.05, 4.56, 29.29], [10.36, 7.31, 26.9], [5.17, 6.42, 26.9], [7.76, 5.49, 26.98], [3.88, 5.49, 29.22], [6.48, 6.42, 29.29], [9.05, 7.31, 29.29], [10.36, 10.05, 26.9], [5.17, 9.16, 26.9], [7.76, 8.23, 26.98], [3.88, 8.23, 29.22], [6.48, 9.16, 29.29], [9.05, 10.05, 29.29], [1.29, 1.83, 2.2], [6.47, 0.92, 2.2], [3.88, 0.0, 2.22], [7.76, 0.0, 4.43], [5.17, 1.83, 4.44], [2.58, 0.92, 4.44], [6.46, 0.92, 6.67], [1.28, 1.84, 6.67], [3.87, 0.0, 6.67], [2.57, 0.92, 8.9], [5.16, 1.83, 8.9], [7.74, 0.0, 8.91], [3.85, 0.02, 11.1], [6.46, 0.92, 11.14], [9.03, 1.83, 11.14], [5.16, 1.84, 13.36], [2.58, 0.94, 13.36], [7.76, 0.04, 13.44], [3.88, 0.04, 15.69], [9.06, 0.93, 15.77], [6.48, 1.84, 15.76], [2.61, 1.83, 17.98], [5.19, 0.92, 17.98], [7.79, 0.02, 18.03], [3.9, 0.0, 20.22], [6.48, 1.83, 20.23], [9.07, 0.92, 20.23], [5.18, 0.92, 22.46], [10.36, 1.83, 22.46], [7.77, 0.0, 22.47], [3.89, 0.0, 24.68], [9.06, 0.92, 24.7], [6.48, 1.83, 24.7], [1.29, 4.57, 2.2], [6.47, 3.66, 2.2], [3.88, 2.74, 2.22], [7.76, 2.74, 4.43], [5.17, 4.57, 4.44], [2.58, 3.66, 4.44], [6.46, 3.66, 6.67], [1.28, 4.58, 6.67], [3.87, 2.75, 6.67], [2.57, 3.66, 8.91], [5.16, 4.57, 8.9], [7.75, 2.75, 8.91], [3.86, 2.75, 11.13], [6.46, 3.66, 11.14], [9.03, 4.58, 11.15], [5.16, 4.52, 13.36], [2.58, 3.67, 13.37], [7.76, 2.74, 13.44], [3.88, 2.74, 15.69], [9.06, 3.67, 15.76], [6.48, 4.52, 15.76], [2.61, 4.58, 17.98], [5.18, 3.66, 17.98], [7.78, 2.75, 18.0], [3.89, 2.75, 20.22], [6.48, 4.57, 20.22], [9.07, 3.66, 20.22], [5.18, 3.66, 22.46], [10.36, 4.57, 22.46], [7.77, 2.74, 22.47], [3.89, 2.74, 24.68], [9.06, 3.66, 24.7], [6.48, 4.57, 24.7], [1.29, 7.32, 2.2], [6.47, 6.4, 2.2], [3.88, 5.49, 2.22], [7.75, 5.49, 4.43], [5.17, 7.32, 4.44], [2.58, 6.41, 4.44], [6.46, 6.4, 6.67], [1.28, 7.32, 6.67], [3.87, 5.49, 6.67], [2.57, 6.41, 8.91], [5.16, 7.32, 8.9], [7.75, 5.49, 8.91], [3.85, 5.48, 11.12], [6.46, 6.39, 11.13], [9.03, 7.32, 11.15], [5.09, 7.18, 13.26], [2.56, 6.4, 13.36], [7.74, 5.5, 13.44], [3.9, 5.5, 15.69], [9.08, 6.39, 15.76], [6.55, 7.18, 15.86], [2.61, 7.32, 17.98], [5.18, 6.39, 18.0], [7.79, 5.48, 18.01], [3.89, 5.49, 20.22], [6.48, 7.32, 20.23], [9.07, 6.4, 20.22], [5.18, 6.41, 22.46], [10.36, 7.32, 22.46], [7.77, 5.49, 22.47], [3.89, 5.49, 24.68], [9.06, 6.4, 24.7], [6.48, 7.32, 24.7], [1.29, 10.06, 2.2], [6.47, 9.15, 2.2], [3.88, 8.23, 2.22], [7.75, 8.24, 4.43], [5.17, 10.06, 4.44], [2.58, 9.15, 4.44], [6.46, 9.15, 6.67], [1.28, 10.07, 6.67], [3.87, 8.24, 6.67], [2.57, 9.15, 8.9], [5.16, 10.07, 8.9], [7.75, 8.24, 8.91], [3.86, 8.24, 11.12], [6.45, 9.15, 11.13], [9.03, 10.06, 11.15], [5.12, 10.1, 13.28], [2.58, 9.16, 13.35], [7.74, 8.26, 13.44], [3.91, 8.26, 15.69], [9.07, 9.16, 15.78], [6.53, 10.1, 15.84], [2.61, 10.06, 17.98], [5.2, 9.15, 18.0], [7.78, 8.24, 18.01], [3.89, 8.23, 20.22], [6.48, 10.06, 20.23], [9.07, 9.15, 20.23], [5.18, 9.15, 22.46], [10.36, 10.06, 22.46], [7.77, 8.23, 22.47], [3.89, 8.23, 24.68], [9.06, 9.15, 24.7], [6.48, 10.06, 24.7], [5.82, -2.35, 14.56]], "top_of_the_easiest_route_A": [[10.36, 1.82, 26.9], [5.17, 0.93, 26.9], [7.76, 0.0, 26.98], [3.88, 0.0, 29.22], [6.48, 0.93, 29.29], [9.05, 1.82, 29.29], [10.36, 4.56, 26.9], [5.17, 3.67, 26.9], [7.76, 2.74, 26.98], [3.88, 2.74, 29.22], [6.48, 3.67, 29.29], [9.05, 4.56, 29.29], [10.36, 7.31, 26.9], [5.17, 6.42, 26.9], [7.76, 5.49, 26.98], [3.88, 5.49, 29.22], [6.48, 6.42, 29.29], [9.05, 7.31, 29.29], [10.36, 10.05, 26.9], [5.17, 9.16, 26.9], [7.76, 8.23, 26.98], [3.88, 8.23, 29.22], [6.48, 9.16, 29.29], [9.05, 10.05, 29.29], [1.3, 1.77, 2.2], [6.48, 0.86, 2.2], [3.89, -0.06, 2.22], [7.78, -0.11, 4.43], [5.19, 1.72, 4.44], [2.6, 0.81, 4.44], [6.49, 0.75, 6.68], [1.32, 1.66, 6.67], [3.91, -0.17, 6.68], [2.63, 0.69, 8.9], [5.21, 1.61, 8.92], [7.79, -0.22, 8.92], [3.93, -0.28, 11.16], [6.51, 0.64, 11.18], [9.08, 1.56, 11.15], [5.22, 1.46, 13.43], [2.62, 0.6, 13.38], [7.81, -0.3, 13.44], [3.85, 0.25, 15.76], [9.07, 1.33, 15.71], [6.49, 2.12, 15.75], [2.58, 2.07, 17.96], [5.17, 1.13, 18.01], [7.79, 0.23, 17.98], [3.88, 0.17, 20.21], [6.48, 2.0, 20.22], [9.06, 1.08, 20.23], [5.18, 1.03, 22.46], [10.35, 1.94, 22.46], [7.76, 0.11, 22.46], [3.88, 0.06, 24.68], [9.05, 0.97, 24.7], [6.47, 1.89, 24.7], [1.3, 4.51, 2.2], [6.48, 3.6, 2.2], [3.89, 2.68, 2.22], [7.78, 2.64, 4.43], [5.19, 4.46, 4.44], [2.6, 3.55, 4.44], [6.49, 3.49, 6.67], [1.31, 4.41, 6.68], [3.91, 2.58, 6.68], [2.62, 3.44, 8.91], [5.2, 4.35, 8.91], [7.79, 2.52, 8.92], [3.92, 2.46, 11.14], [6.5, 3.38, 11.15], [9.09, 4.31, 11.14], [5.21, 4.21, 13.4], [2.67, 3.35, 13.34], [7.8, 2.48, 13.38], [3.97, 2.94, 15.75], [9.06, 4.02, 15.7], [6.49, 4.8, 15.74], [2.62, 4.81, 18.03], [5.18, 3.86, 17.99], [7.77, 2.98, 17.99], [3.88, 2.9, 20.23], [6.48, 4.74, 20.23], [9.06, 3.83, 20.22], [5.18, 3.77, 22.46], [10.35, 4.69, 22.46], [7.76, 2.86, 22.47], [3.88, 2.8, 24.68], [9.06, 3.72, 24.7], [6.48, 4.63, 24.7], [1.3, 7.26, 2.2], [6.48, 6.35, 2.2], [3.89, 5.43, 2.22], [7.78, 5.38, 4.43], [5.19, 7.2, 4.44], [2.6, 6.3, 4.44], [6.49, 6.24, 6.67], [1.31, 7.16, 6.68], [3.9, 5.32, 6.68], [2.62, 6.18, 8.91], [5.2, 7.1, 8.91], [7.79, 5.27, 8.9], [3.91, 5.22, 11.13], [6.5, 6.12, 11.13], [9.11, 7.04, 11.09], [5.18, 6.95, 13.37], [2.62, 6.11, 13.37], [7.8, 5.2, 13.36], [3.92, 5.71, 15.74], [9.01, 6.8, 15.68], [6.27, 7.46, 15.77], [2.59, 7.55, 17.99], [5.16, 6.59, 18.03], [7.76, 5.72, 17.97], [3.89, 5.65, 20.24], [6.48, 7.49, 20.21], [9.05, 6.58, 20.2], [5.18, 6.52, 22.46], [10.35, 7.43, 22.46], [7.76, 5.6, 22.46], [3.88, 5.55, 24.68], [9.06, 6.46, 24.7], [6.48, 7.38, 24.7], [1.3, 10.0, 2.2], [6.48, 9.09, 2.2], [3.89, 8.18, 2.22], [7.78, 8.12, 4.43], [5.19, 9.95, 4.44], [2.6, 9.04, 4.44], [6.49, 8.98, 6.67], [1.32, 9.9, 6.67], [3.9, 8.07, 6.68], [2.62, 8.93, 8.91], [5.2, 9.84, 8.92], [7.79, 8.02, 8.9], [3.91, 7.97, 11.14], [6.5, 8.88, 11.14], [9.09, 9.8, 11.14], [5.24, 9.66, 13.46], [2.62, 8.86, 13.38], [7.86, 7.88, 13.24], [3.85, 8.48, 15.76], [9.37, 9.69, 15.66], [6.41, 10.42, 15.86], [2.58, 10.3, 17.98], [5.17, 9.35, 18.0], [7.76, 8.47, 17.93], [3.88, 8.4, 20.23], [6.47, 10.23, 20.22], [9.05, 9.31, 20.21], [5.18, 9.26, 22.46], [10.35, 10.17, 22.46], [7.76, 8.35, 22.46], [3.88, 8.29, 24.68], [9.05, 9.2, 24.7], [6.47, 10.12, 24.7], [7.59, -2.12, 15.06]]}, "notes_on_the_results": {"doubts": ["For B as an interstitial, at the boundary: at its highest point along [1-12] the two sides have sheared by 0.5 Å, which one defect couldn't do to a wide boundary, so that barrier may depend on the cell's width."]}, "run_times": ["search for forms and paths on the learned potential PET-MAD, 12 runs (128 to 157 atoms): 3 to 263 s each on 8 vCPUs (AMD EPYC, Intel Xeon).", "search for forms and paths on the learned potential PET-MAD (157 atoms): 4,411 s on 16 vCPUs (Intel Xeon).", "force constants on the learned potential PET-MAD, from which DFT's optimiser starts, 9 runs (156 to 157 atoms): 33 to 158 s each on 8 vCPUs (AMD EPYC, Intel Xeon).", "r²SCAN relaxations of forms, paths and saddles in the DFT code, 10 runs (156 to 157 atoms): 11 to 99 s each on one H100.", "r²SCAN single point, with a search for lower electronic states, in the DFT code, 14 runs (128 to 157 atoms): 28 to 57 s each on one H100.", "PBEsol stresses of the perfect crystal, for its lattice, in the DFT code (1 atoms): 4 s on 16 vCPUs (AMD EPYC).", "PBEsol single point, with a search for lower electronic states, in the DFT code, 6 runs (129 to 157 atoms): 17 to 34 s each on one H100.", "RPBE stresses of the perfect crystal, for its lattice, in the DFT code (1 atoms): 5 s on 16 vCPUs (AMD EPYC).", "RPBE single point, with a search for lower electronic states, in the DFT code, 6 runs (128 to 157 atoms): 14 to 31 s each on one H100.", "r²SCAN single point, with a search for lower electronic states, in the DFT code, 2 runs (128 to 156 atoms): 241 to 2,788 s each on 16 vCPUs (AMD EPYC, Intel Xeon).", "PBEsol single point, with a search for lower electronic states, in the DFT code, 2 runs (128 to 156 atoms): 88 to 449 s each on 16 vCPUs (AMD EPYC).", "RPBE single point, with a search for lower electronic states, in the DFT code, 2 runs (128 to 156 atoms): 81 to 532 s each on 16 vCPUs (AMD EPYC, Intel Xeon).", "r²SCAN relaxations of forms, paths and saddles in the DFT code, 3 runs (128 to 129 atoms): 159 to 241 s each on 8 vCPUs (AMD EPYC).", "PBEsol single point, with a search for lower electronic states, in the DFT code, 2 runs (128 to 129 atoms): 14 to 16 s each on one H200.", "r²SCAN single point, with a search for lower electronic states, in the DFT code (129 atoms): 30 s on one H200.", "RPBE single point, with a search for lower electronic states, in the DFT code, 2 runs (129 atoms): 15 to 21 s each on one H200."]}